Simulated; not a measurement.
{"property": "segregation of a dopant, solute or vacancy to a planar fault", "host": "GaSb", "host_structure": "zinc-blende", "fault": "coherent twin boundary on (1 1 1)", "guest": "Mg on a site of Ga, at a charge of −1", "series": ["Guests on sites of Ga at the coherent twin boundary on (1 1 1) in zinc-blende GaSb"], "definition": "A segregation energy is that of the cell with the guest at a site, less that with it at the reference, 8.4 Å from the fault's middle. A negative one means that the fault binds the guest. The twin is a rotated one, which keeps the crystal's polarity. The cell has a uniform background of opposite charge, and no free carriers. The record is for this charge alone, which needn't be the stable one. The fault is polar: in r²SCAN an electron's potential energy steps by −0.009 eV across it, as the height rises towards the cation face. So a negative guest lies 0.009 eV higher anywhere below the fault, until free carriers screen the step. Its energies are shifted to count from the crystal on the other side, with the repeated cell's own field taken out. Every method takes r²SCAN's step, so they agree more than they otherwise would.", "method": "r²SCAN, with plane waves and PAW, in a fixed periodic cell of 240 sites, in which the faults lie 18 Å apart and the guest 15.0 Å from its images. The learned potential PET-MAD, which knows no charge, relaxed 20 starts, with the guest or its neighbours pushed off each site. r²SCAN relaxed every atom, from each ideal site, shaken and without symmetry. The plane waves faded out smoothly about a cutoff of 360 eV, with Gaussian smearing of 0.01 eV, and energies are taken to zero width. The k-mesh was 2×2×1, shifted off Γ. The DFT code's search for lower electronic states ran on each final structure, and included magnetic ones. HSE06 and PBEsol repeated the main sites as single points on r²SCAN's structures, at 300 and 300 eV. The structures were scaled by 0.997 for PBEsol, which brings the pure host to that functional's own volume. There is no spin–orbit coupling, and no vibration or temperature. Neighbours are listed out to 3.24 Å, or to 1.22 times the nearest one's distance if that is more.", "known_errors": "No segregation energy has been checked against a measurement. Wider or longer cells moved ten guests' energies by 0.003 eV (3%) on average, and at most by 0.019. A search with about three times the starts, and harder shakes, changed one of 32 cases drawn at random by over 0.01 eV: an interstitial H, by 0.08. None of those guests had a lone pair.", "segregation_energy_on_the_site_nearest_the_fault's_middle_eV": {"r2SCAN": -0.013, "HSE06": -0.012, "PBEsol": -0.01}, "agreement": "A method is within 0.01 of zero, so the sign is unsure. They span 0.003, or 26% of their mean size.", "sites": [{"height_ang": -1.34, "segregation_energy_eV": {"r2SCAN": -0.013, "HSE06": -0.012, "PBEsol": -0.01}, "r2SCAN": {"without_the_guest": {"stacking": "hexagonal", "neighbours_ang": "3 Sb at 2.657, 1 Sb at 2.672", "bader_charge_e": 0.38}, "neighbours_ang": "3 Sb at 2.742, 1 Sb at 2.752", "move_off_the_site_ang": 0.02, "bader_charge_e": 1.54, "gap_on_a_mesh_that_misses_the_band_edges_eV": 1.01}}, {"height_ang": 2.22, "segregation_energy_eV": {"r2SCAN": -0.009, "HSE06": -0.008, "PBEsol": -0.009}, "r2SCAN": {"without_the_guest": {"stacking": "cubic", "neighbours_ang": "4 Sb at 2.655", "bader_charge_e": 0.38}, "neighbours_ang": "4 Sb at 2.744", "move_off_the_site_ang": 0.02, "bader_charge_e": 1.54, "gap_on_a_mesh_that_misses_the_band_edges_eV": 1.01}}, {"height_ang": -4.88, "segregation_energy_eV": {"r2SCAN": 0.007}, "r2SCAN": {"without_the_guest": {"stacking": "cubic", "neighbours_ang": "4 Sb at 2.655", "bader_charge_e": 0.38}, "neighbours_ang": "4 Sb at 2.737", "move_off_the_site_ang": 0.0, "bader_charge_e": 1.54, "gap_on_a_mesh_that_misses_the_band_edges_eV": 1.02}}, {"height_ang": 5.76, "segregation_energy_eV": {"r2SCAN": 0.003}, "r2SCAN": {"without_the_guest": {"stacking": "cubic", "neighbours_ang": "4 Sb at 2.655", "bader_charge_e": 0.38}, "neighbours_ang": "4 Sb at 2.738", "move_off_the_site_ang": 0.0, "bader_charge_e": 1.54, "gap_on_a_mesh_that_misses_the_band_edges_eV": 1.02}}, {"height_ang": -8.42, "role": "the reference", "stands_at_eV": 0.008, "r2SCAN": {"without_the_guest": {"stacking": "cubic", "neighbours_ang": "4 Sb at 2.655", "bader_charge_e": 0.38}, "neighbours_ang": "4 Sb at 2.738", "move_off_the_site_ang": 0.0, "bader_charge_e": 1.54, "gap_on_a_mesh_that_misses_the_band_edges_eV": 1.02}}], "clean_fault_r2SCAN": {"energy_mJ_per_m2": 21.5, "expansion_along_the_normal_ang": 0.014, "volume_for_each_site_ang3": 28.85}, "perfect_crystal_r2SCAN": {"space_group": "F-43m (216)", "unstrained_cell_to_which_the_indices_refer": {"a_ang": 6.132, "b_ang": 6.132, "c_ang": 6.132, "alpha": 90.0, "beta": 90.0, "gamma": 90.0}, "bulk_modulus_at_fixed_shape_and_sites_GPa": 54, "unstrained_gap_eV": 0.42}, "structures_r2SCAN": {"about": "The atoms are those nearest the guest, in Å from it, with z along the fault's normal.", "cell_ang": [[13.009, -7.511, 0.0], [0.0, 15.021, 0.0], [0.0, 0.0, 35.433]], "at_a_height_of_-1.34_ang": ["Mg 0.000 0.000 0.000", "Sb 2.231 1.288 -0.937", "Sb -0.001 -2.577 -0.937", "Sb -2.233 1.288 -0.937", "Sb -0.002 -0.001 2.752", "Ga 2.206 3.755 -0.044", "Ga 4.354 0.033 -0.044", "Ga -2.149 -3.788 -0.043", "Ga 2.148 -3.788 -0.044", "Ga -2.206 3.755 -0.044", "Ga -4.356 0.033 -0.044", "Ga 2.157 1.245 3.578", "Ga -0.002 -2.494 3.578", "Ga -2.162 1.246 3.578", "Ga 2.202 1.271 -3.560", "Ga -0.001 -2.543 -3.559", "Ga -2.202 1.272 -3.559"], "at_the_reference": ["Mg 0.000 0.000 0.000", "Sb 2.234 1.290 -0.917", "Sb -0.001 -2.580 -0.917", "Sb -2.234 1.290 -0.916", "Sb 0.000 0.000 2.741", "Ga -2.156 -1.245 3.568", "Ga 2.158 -1.245 3.568", "Ga 0.001 2.491 3.568", "Ga 2.203 3.756 -0.025", "Ga 4.355 0.030 -0.026", "Ga -2.152 -3.786 -0.026", "Ga 2.152 -3.786 -0.026", "Ga -4.355 0.030 -0.026", "Ga -2.203 3.757 -0.026", "Ga 2.203 1.272 -3.540", "Ga 0.000 -2.543 -3.540", "Ga -2.203 1.271 -3.540"]}, "run_times": ["r²SCAN relaxation of the perfect crystal, in the DFT code (2 atoms): 9 s on 8 vCPUs (AMD EPYC).", "r²SCAN relaxation of a fault, with single points of it and of the perfect crystal, in the DFT code, 2 runs (20 to 40 atoms): 244 to 371 s each on 16 vCPUs (AMD EPYC, Intel Xeon).", "a search of a guest's sites and forms on the learned potential PET-MAD (240 atoms): 89 s on 16 vCPUs (AMD EPYC).", "r²SCAN runs of the wide cell without a guest, in the DFT code, 2 runs (240 atoms): 271 to 748 s each on 16 vCPUs (Intel Xeon).", "r²SCAN relaxation and single point of a guest at one site, in the DFT code, 5 runs (240 atoms): 639 to 1,424 s each on 16 vCPUs (AMD EPYC, Intel Xeon).", "HSE06 single points on r²SCAN's structures, in the DFT code (240 atoms): 4,171 s on 32 vCPUs (AMD EPYC 9755).", "PBEsol search for the perfect crystal's volume, in the DFT code (2 atoms): 5 s on 8 vCPUs (AMD EPYC).", "PBEsol single points on r²SCAN's structures, in the DFT code, 3 runs (240 atoms): 519 to 664 s each on 16 vCPUs (Intel Xeon 6975P-C)."]}